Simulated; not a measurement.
{"series": "Adsorption of the methylaluminium chlorides on GaN(0001), with H on three in four of the top Ga atoms", "what_changes": "the number of Cl", "about": "These values are gathered from the members' own records, and the series may have further members that aren't given here. A pair of members is compared in the methods that have both. The methods disagree on it if two put it in opposite orders, each by more than any stated margin, and it's otherwise too close to tell if one is within that margin. Signs are counted likewise. A percentage is null where the mean size is within the margin. Agreement between methods doesn't show that they're right.", "quantities": [{"quantity": "adsorption energy, in eV", "methods_and_checks": ["Plane-wave PAW DFT, with one adsorbate in a periodic slab's cell. A learned potential proposed the poses, r²SCAN+rVV10 relaxed the best, and the other functionals took its lowest structure, which they relaxed again on metals and left as it was elsewhere, so another form may be lower in them. Each value is for the lowest structure found in which the adsorbate stays whole, counted from the clean slab and the free adsorbate, and is negative for binding. A member that reacted in every start, or in effect in its lowest structure, is missing. Reactions weren't searched for and no barrier was calculated, so a member with no remark on a lower product may be only metastable too. Members can also differ in their cell, as each one's coverage shows, and unlike surfaces in their slab's thickness and in how fully they're ended."], "members": [{"member": "AlMe3", "note": "1.0 per nm²; Al bonded to the surface's H at 1.71 Å; counted from the monomer, though its vapour can be largely dimers; its class is unchecked against measurements", "r²SCAN+rVV10": -1.73, "rev-vdW-DF2": -1.29, "RPBE-D3": -1.21, "HSE06-D3": -1.85, "ωB97M-V": -1.68}, {"member": "AlMe2Cl", "note": "1.0 per nm²; Cl bonded to the surface's Ga at 2.40 Å; counted from the monomer, though its vapour can be largely dimers; its class is unchecked against measurements", "r²SCAN+rVV10": -1.94, "rev-vdW-DF2": -1.55, "RPBE-D3": -1.47, "HSE06-D3": -2.08, "ωB97M-V": -1.91}, {"member": "AlCl3", "note": "1.0 per nm²; Cl bonded to the surface's Ga at 2.30 Å, with 1 Al–Cl bond much stretched; counted from the monomer, though its vapour can be largely dimers; its class is unchecked against measurements; its own record has a doubt", "r²SCAN+rVV10": -2.35, "rev-vdW-DF2": -2.0, "RPBE-D3": -1.97, "HSE06-D3": -2.57, "ωB97M-V": -2.29}], "agreement": {"margin": 0.05, "all methods": {"on_each_member's_sign": {"agree": 3, "disagree": 0}, "on_each_pair's_order": {"agree": 3, "disagree": 0}}, "rev-vdW-DF2 against r²SCAN+rVV10": {"on_each_member's_sign": {"agree": 3, "disagree": 0}, "on_each_pair's_order": {"agree": 3, "disagree": 0}, "mean_difference": 0.393, "mean_absolute_difference_as_percent_of_the_mean_size": 19.6, "mean_absolute_difference_in_changes_between_members_as_percent_of_their_mean_size": 14.5}, "RPBE-D3 against r²SCAN+rVV10": {"on_each_member's_sign": {"agree": 3, "disagree": 0}, "on_each_pair's_order": {"agree": 3, "disagree": 0}, "mean_difference": 0.457, "mean_absolute_difference_as_percent_of_the_mean_size": 22.8, "mean_absolute_difference_in_changes_between_members_as_percent_of_their_mean_size": 22.6}, "HSE06-D3 against r²SCAN+rVV10": {"on_each_member's_sign": {"agree": 3, "disagree": 0}, "on_each_pair's_order": {"agree": 3, "disagree": 0}, "mean_difference": -0.16, "mean_absolute_difference_as_percent_of_the_mean_size": 8.0, "mean_absolute_difference_in_changes_between_members_as_percent_of_their_mean_size": 16.1}, "ωB97M-V against r²SCAN+rVV10": {"on_each_member's_sign": {"agree": 3, "disagree": 0}, "on_each_pair's_order": {"agree": 3, "disagree": 0}, "mean_difference": 0.0467, "mean_absolute_difference_as_percent_of_the_mean_size": 2.3, "mean_absolute_difference_in_changes_between_members_as_percent_of_their_mean_size": 4.8}}}]}